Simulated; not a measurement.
{"property": "segregation of a dopant, solute or vacancy to a planar fault", "host": "Ru", "host_structure": "hcp", "fault": "coherent twin boundary on (1 0 -1 2)", "guest": "In on a site of Ru", "series": ["Guests on sites of Ru at the coherent twin boundary on (1 0 -1 2) in hcp Ru"], "definition": "A segregation energy is that of the cell with the guest at a site, less that with it at the reference, 8.2 Å from the fault's middle. A negative one means that the fault binds the guest. The crystal is mirrored across the boundary.", "method": "r²SCAN, with plane waves and PAW, in a fixed periodic cell of 264 sites, in which the faults lie 17 Å apart and the guest 10.3 Å from its images. The learned potential PET-MAD, which knows no charge, relaxed 15 starts, with the guest or its neighbours pushed off each site. r²SCAN relaxed every atom, from each ideal site, keeping each start's symmetry. The plane waves faded out smoothly about a cutoff of 450 eV, with Gaussian smearing of 0.2 eV, and energies are taken to zero width. It was relaxed on 3×3×1 k-points, and its energy is on 6×6×2. The DFT code's search for lower electronic states ran on each final structure, on the coarser mesh, and included magnetic ones. PBEsol and RPBE repeated the main sites as single points on r²SCAN's structures, at 360 and 360 eV. The structures were scaled by 0.996 for PBEsol and 1.011 for RPBE, which brings the pure host to that functional's own volume. There is no spin–orbit coupling, and no vibration or temperature. Neighbours are listed out to 3.22 Å, or to 1.22 times the nearest one's distance if that is more.", "known_errors": "These segregation energies haven't been checked against measurements. Wider or longer cells, or denser k-meshes, moved the energies of ten substitutional solutes in nonmagnetic elemental metals by 0.005 eV (5%) on average, and at most by 0.02. Larger cells weren't tried in compounds. A search with three times the starts and no symmetry changed one of 13 cases drawn at random, none of them an interstitial, by over 0.01 eV. That was Ni in TiN, by 0.06, which can leave its site in several directions. A metal's expansion is an estimate, corrected by the finer mesh's stress and a guessed stiffness, and can differ by 0.05 Å from its relaxed structure's.", "doubts": ["Some of these results are doubtful; see the notes after them."], "segregation_energy_on_the_tighter_site_in_the_fault's_middle_plane_eV": {"r2SCAN": 0.084, "PBEsol": 0.07, "RPBE": 0.097}, "agreement": "The methods agree on the sign. They span 0.027, or 32% of their mean size.", "lowest_site_near_the_fault": {"height_ang": 0.0, "segregation_energy_eV": {"r2SCAN": -0.596, "PBEsol": -0.615, "RPBE": -0.593}}, "sites": [{"height_ang": 0.0, "segregation_energy_eV": {"r2SCAN": 0.084, "PBEsol": 0.07, "RPBE": 0.097}, "r2SCAN": {"without_the_guest": {"neighbours_ang": "4 Ru at 2.530, 1 Ru at 2.589, 4 Ru at 2.641, 2 Ru at 2.704", "bader_charge_e": -0.01}, "neighbours_ang": "4 Ru at 2.611, 4 Ru at 2.681, 1 Ru at 2.733, 2 Ru at 2.794", "move_off_the_site_ang": 0.04, "bader_charge_e": 0.53, "segregation_on_the_coarser_mesh_eV": 0.077}}, {"height_ang": 0.0, "segregation_energy_eV": {"r2SCAN": -0.596, "PBEsol": -0.615, "RPBE": -0.593}, "r2SCAN": {"without_the_guest": {"neighbours_ang": "1 Ru at 2.589, 4 Ru at 2.669, 2 Ru at 2.704, 4 Ru at 2.928, 2 Ru at 2.934", "bader_charge_e": 0.01}, "neighbours_ang": "1 Ru at 2.654, 2 Ru at 2.752, 4 Ru at 2.786, 4 Ru at 2.984, 2 Ru at 2.997", "move_off_the_site_ang": 0.02, "bader_charge_e": 0.6, "segregation_on_the_coarser_mesh_eV": -0.589}}, {"height_ang": -1.31, "segregation_energy_eV": {"r2SCAN": -0.322}, "r2SCAN": {"without_the_guest": {"neighbours_ang": "1 Ru at 2.619, 2 Ru at 2.641, 2 Ru at 2.647, 2 Ru at 2.669, 2 Ru at 2.704, 2 Ru at 2.715, 1 Ru at 2.802", "bader_charge_e": -0.01}, "neighbours_ang": "2 Ru at 2.682, 2 Ru at 2.730, 1 Ru at 2.740, 2 Ru at 2.776, 2 Ru at 2.783, 2 Ru at 2.806, 1 Ru at 2.935", "move_off_the_site_ang": 0.08, "bader_charge_e": 0.57, "segregation_on_the_coarser_mesh_eV": -0.329}}, {"height_ang": -7.66, "segregation_energy_eV": {"r2SCAN": 0.035}, "r2SCAN": {"without_the_guest": {"neighbours_ang": "3 Ru at 2.635, 2 Ru at 2.644, 1 Ru at 2.652, 4 Ru at 2.704, 2 Ru at 2.709", "bader_charge_e": 0.0}, "neighbours_ang": "3 Ru at 2.717, 2 Ru at 2.729, 1 Ru at 2.737, 6 Ru at 2.767", "move_off_the_site_ang": 0.0, "bader_charge_e": 0.58, "segregation_on_the_coarser_mesh_eV": 0.031}}, {"height_ang": -8.18, "role": "the reference", "stands_at_eV": 0.0, "r2SCAN": {"without_the_guest": {"neighbours_ang": "4 Ru at 2.637, 2 Ru at 2.654, 2 Ru at 2.697, 2 Ru at 2.704, 2 Ru at 2.709", "bader_charge_e": 0.0}, "neighbours_ang": "2 Ru at 2.720, 4 Ru at 2.729, 2 Ru at 2.762, 4 Ru at 2.769", "move_off_the_site_ang": 0.0, "bader_charge_e": 0.58}}], "relaxation_volume_at_the_reference_from_the_cell's_pressure_r2SCAN_ang3": 5.7, "clean_fault_r2SCAN": {"energy_mJ_per_m2": 981, "expansion_along_the_normal_ang": 0.09, "volume_for_each_site_ang3": 13.57}, "perfect_crystal_r2SCAN": {"space_group": "P6_3/mmc (194)", "unstrained_cell_to_which_the_indices_refer": {"a_ang": 2.704, "b_ang": 2.704, "c_ang": 4.263, "alpha": 90.0, "beta": 90.0, "gamma": 120.0}, "bulk_modulus_at_fixed_shape_and_sites_GPa": 338}, "structures_r2SCAN": {"about": "The atoms are those nearest the guest, in Å from it, with z along the fault's normal.", "cell_ang": [[8.113, -6.333, 0.0], [8.113, 6.333, 0.0], [0.0, 0.0, 34.85]], "at_a_height_of_0.0_ang": ["In 0.000 0.000 0.000", "Ru -1.393 -0.942 -1.997", "Ru -1.393 -0.942 1.997", "Ru 1.393 -0.942 -1.997", "Ru 1.393 -0.942 1.997", "Ru -1.388 1.858 -1.345", "Ru -1.388 1.858 1.345", "Ru 1.388 1.858 -1.345", "Ru 1.388 1.858 1.345", "Ru 0.000 -2.733 0.000", "Ru 2.794 -0.034 0.000", "Ru -2.794 -0.034 0.000", "Ru 0.000 0.821 -3.434", "Ru 0.000 0.821 3.434", "Ru 0.000 3.716 0.000", "Ru 2.678 -2.623 0.000", "Ru -2.678 -2.623 0.000", "Ru 0.000 -2.912 -2.908", "Ru 0.000 -2.912 2.908", "Ru -2.701 0.837 -3.461", "Ru -2.701 0.837 3.461", "Ru 2.701 0.837 -3.461", "Ru 2.701 0.837 3.461", "Ru 0.000 3.413 -2.928", "Ru 0.000 3.413 2.928", "Ru -2.717 3.717 0.000", "Ru 2.717 3.717 0.000", "Ru 4.063 -0.927 -1.970", "Ru 4.063 -0.927 1.970", "Ru -4.063 -0.927 -1.970"], "at_the_reference": ["In 0.000 0.000 0.000", "Ru 0.000 2.663 0.552", "Ru 0.000 -0.302 -2.705", "Ru -1.383 0.897 2.173", "Ru 1.383 0.897 2.173", "Ru 1.381 -2.078 -1.111", "Ru -1.381 -2.078 -1.111", "Ru 1.377 -1.781 1.600", "Ru -1.377 -1.781 1.600", "Ru 2.768 0.005 -0.002", "Ru -2.768 0.005 -0.002", "Ru -1.387 1.766 -1.621", "Ru 1.387 1.766 -1.621", "Ru 0.000 -0.862 3.654", "Ru -2.698 2.586 0.525", "Ru 2.698 2.586 0.525", "Ru 2.701 -0.284 -2.627", "Ru -2.701 -0.284 -2.627", "Ru 0.000 -3.746 0.518", "Ru 0.000 2.871 3.159", "Ru 0.000 -2.870 -3.167", "Ru 2.705 -0.863 3.667", "Ru -2.705 -0.863 3.667", "Ru -1.352 4.324 -1.062", "Ru 1.352 4.324 -1.062", "Ru 2.706 -3.754 0.519", "Ru -2.706 -3.754 0.519", "Ru -4.060 0.863 2.114", "Ru 4.060 0.863 2.114", "Ru 4.060 -2.023 -1.075"]}, "notes_on_the_results": {"doubts": ["The two farthest sites differ by 0.035 eV, or 6% of the largest energy near the fault, so the reference is that uncertain."]}, "run_times": ["r²SCAN relaxation of the perfect crystal, in the DFT code (2 atoms): 19 s on 8 vCPUs (AMD EPYC).", "a search of a boundary's structures on the learned potential PET-MAD (44 atoms): 78 s on 16 vCPUs (AMD EPYC).", "r²SCAN relaxation of a fault, with single points of it and of the perfect crystal, in the DFT code (44 atoms): 1,285 s on 16 vCPUs (AMD EPYC).", "a search of a guest's sites and forms on the learned potential PET-MAD (264 atoms): 108 s on 16 vCPUs (AMD EPYC).", "r²SCAN runs of the wide cell without a guest, in the DFT code, 2 runs (264 atoms): 555 to 813 s each on 16 vCPUs (AMD EPYC, Intel Xeon).", "r²SCAN relaxation and single point of a guest at one site, in the DFT code, 5 runs (264 atoms): 159 to 186 s each on one H200.", "PBEsol search for the perfect crystal's volume, in the DFT code (2 atoms): 7 s on 8 vCPUs (AMD EPYC).", "PBEsol single points on r²SCAN's structures, in the DFT code, 3 runs (264 atoms): 2,067 to 2,574 s each on 32 vCPUs (AMD EPYC, Intel Xeon).", "RPBE search for the perfect crystal's volume, in the DFT code (2 atoms): 9 s on 8 vCPUs (AMD EPYC).", "RPBE single points on r²SCAN's structures, in the DFT code, 3 runs (264 atoms): 1,999 to 2,485 s each on 32 vCPUs (AMD EPYC)."]}